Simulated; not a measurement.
{"formula": "SrAlB3O7", "space_group": "Cmme", "property": "Bader charges", "method": {"name": "r²SCAN, with Bader's analysis of the density", "program": "our DFT code", "known_error": "In our tests on over 100 crystals, our DFT code's and VASP's mean charges of an element differed by 0.01 e in the median, and by about 0.3 e at most, in perchlorates, where our DFT code's match a calculation with all the electrons."}, "notes": ["A Bader charge is not an oxidation state: in a salt it's usually smaller, and in an alloy it also counts how the atoms share the space.", "Our own script averages the atoms' charges, and gives any maximum of the density on a bond between two like atoms of a non-metal or metalloid to those atoms.", "The remaining notes are on the crystal's structure and ground state.", "The gap in r²SCAN is typically 20 to 30% too narrow, by our tests."], "values": {"mean_charges_e": {"Sr": 1.67, "Al": 2.59, "B": 2.43, "O": -1.65}, "mean_basin_volumes_Å3": {"Sr": 15.5, "Al": 3.3, "B": 1.2, "O": 11.9}}, "structure": {"cell": {"a": 8.089, "b": 11.849, "c": 4.41}, "sites": [["Sr", "4e", 0.25, 0.25, 0], ["Al", "4c", 0, 0, 0], ["B", "4b", 0.25, 0, 0.5], ["B", "8m", 0, 0.1353, 0.4629], ["O", "4g", 0, 0.25, 0.3462], ["O", "8m", 0, 0.1282, 0.7779], ["O", "16o", 0.145, 0.072, 0.304]], "relaxed_in": "r²SCAN", "starting_structure": "a guess, made by putting other elements into another crystal's structure, and relaxing or resizing it with learned potentials"}, "ground_state": {"method": "r²SCAN", "program": "our DFT code", "energy_above_hull_meV_per_atom": 0, "magnetic_order": "none"}, "run_times": {"this_property": ["Our DFT code, r²SCAN single point with Bader charges (24 atoms, 224 k-points): 16 s on 16 vCPUs (AMD EPYC)."]}}